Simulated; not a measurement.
{"subject": "Diffusion of Cu's own atoms along the coincidence interface of Cu(111) with Mo(110)", "series": ["Solutes and the host's own atoms diffusing along the coincidence interface of Cu(111) with Mo(110), in which the moving element changes", "Diffusion of the host's own atoms along interfaces of Cu (fcc), in which the liner or cap changes"], "method": "Plane-wave PAW r²SCAN, at a cutoff of 450 eV, with no spin–orbit coupling, zero-point energy, tunnelling or entropy. The periodic cell has 184 sites and one defect, 8.8 Å from its images. Its size is fixed, as are the atoms at its second interface, 12.6 Å away through the Cu and 9.0 Å on the other side. The perfect crystal's cell has 108 sites, and meshes that are about as dense. A learned potential proposed the defect's forms and the hops between them, some of several atoms at once, from 4.5 Å into the Cu, where heights are negative, to 1.0 Å beyond the interface. An optimiser of ours then relaxed on r²SCAN's forces the forms that might be lowest, and the forms and saddles of the lowest routes, aiming at 0.03 eV/Å, on 3 k-points and with a Gaussian smearing of 0.25 eV. Those runs had no spin. Hops in which atoms pass from site to site in a ring round the cell were left out. Each relaxed hop was traced from end to end, in steps that move no atom by more than about 1 Å, so a short one may have no points but its ends and its top. No frequencies were calculated. Each energy is a single point on 24 k-points, with a search for lower electronic states, extrapolated from a smearing of 0.15 eV. There the program solves a few k-points and interpolates to the rest, and the search's trials take a coarser mesh. The other methods are such single points on r²SCAN's deciding structures, on 24 k-points, scaled to their own volume of Cu: PBEsol (360 eV, lengths × 0.9964) and RPBE (360 eV, lengths × 1.0269). Lengths, charges and moments are r²SCAN's. A route is a chain of hops that carries the defect on without end, at least partly along the named direction, and its migration barrier is its highest point over that defect's lowest form. An activation energy adds the cost of forming that defect, with the host's atoms taken from or given to the perfect crystal.", "known_errors": "In random cases without a gap, a second search, twice as hard and on another potential, changed the easiest direction's value by 0.03 eV on average (2% of the mean value), and by over 0.1 eV in 4 of 32, and the other direction's by 0.02 eV on average (1% of the mean value), and by over 0.1 eV in 3 of 32. In tests, mostly of metals' grain boundaries, a new search in a cell of about twice the area changed the easiest direction's value by 0.15 eV on average (8% of the mean value), and by over 0.1 eV in 7 of 12, and the other direction's by 0.13 eV on average (6% of the mean value), and by over 0.1 eV in 3 of 11. One ordered boundary or interface at 0 K isn't a real one, which is more disordered and has many routes.", "lab_check": "This sort missed its lab check, of activation energies along wires' interfaces. Differences between liners or caps were off by 0.39 eV, or 128% of their measured size. Real liners and caps are often amorphous, and ours are crystals.", "clean_interface": {"method": "r²SCAN", "surface_cells_of_wire_and_partner": [10, 8], "angle_between_their_shortest_lattice_vectors_deg": 5.3, "wire_strain_percent": 0, "partner_principal_strains_percent": [0.3, -1.7], "wire_thickness_A": 12.6, "partner_thickness_A": 9.0, "wire_atoms_in_a_full_layer": 20, "wire_atoms_added_at_the_interface": 0, "wires_outer_layers": [{"atoms": 20, "spacing_from_the_partners_first_layer_A": 2.26}], "pairs_across_the_interface": {"Cu-Mo": {"shortest_A": 2.63, "within_3.43_A": {"pairs_per_nm2": 54.2, "mean_A": 2.83}}}, "work_of_separation_J_m2": 3.59, "work_of_parting_one_layer_within_the_wire_J_m2": 3.09, "found_by": "learned potentials' searches over translations and the number of the wire's atoms, with the lowest forms relaxed in r²SCAN. The orientation and termination were chosen, and the interface was kept sharp."}, "doubts": ["Some of these results are doubtful; see the notes after them."], "in_the_perfect_crystal": [{"defect": "the Cu vacancy", "searched": {"PET-MAD": {"starts": 5, "forms": 1, "paths": 1}, "r²SCAN": {"forms": 1, "paths": 1}}, "forms": [{"form": "A", "emptiest_Cu_site_before_it_was_emptied": {"neighbours_A": {"Cu": [2.53, 2.53, 2.53, 2.53, 2.53, 2.53, 2.53, 2.53, 2.53, 2.53, 2.53, 2.53]}, "next_atom_beyond_those_A": 3.58, "Voronoi_volume_A3": 11.4}, "nearest_atom_to_that_site_now_A": 2.5, "over_the_lowest_form_eV": {"r²SCAN": 0.0}}], "formation_energy_eV": {"r²SCAN": 1.16, "PBEsol": 1.26, "RPBE": 1.01}, "main_hops": [{"hop": 1, "between_forms": ["A", "A"], "atoms_that_move_A": [["Cu", 2.47]], "Cu_at_the_top": {"neighbours_A": {"Cu": [2.34, 2.34, 2.34, 2.34, 2.71, 2.72, 2.72, 2.72]}, "next_atom_beyond_those_A": 3.31, "Voronoi_volume_A3": 14.4, "Bader_charge_e": 0.08}, "top_over_its_two_ends_eV": {"r²SCAN": [0.8, 0.8]}, "top_over_the_lowest_form_eV": {"r²SCAN": 0.8}}], "lowest_route_in_any_direction": {"hops_in_a_repeat": 1, "repeat_A": 2.53, "highest_hop": 1, "migration_barrier_eV": {"r²SCAN": 0.8, "PBEsol": 0.81, "RPBE": 0.69}}}, {"defect": "the Cu interstitial", "searched": {"PET-MAD": {"starts": 36, "forms": 2, "paths": 381}, "r²SCAN": {"forms": 1, "paths": 1, "further_tops_looked_at": 4}}, "forms": [{"form": "A", "Cu_atom_farthest_off_a_site": {"neighbours_A": {"Cu": [2.1, 2.23, 2.23, 2.23, 2.23, 2.5, 2.64, 2.64, 2.64, 2.64]}, "next_atom_beyond_those_A": 3.61, "Voronoi_volume_A3": 10.1, "from_the_nearest_Cu_site_A": 1.05, "Bader_charge_e": -0.12}, "host_atoms_well_off_their_sites": 2, "over_the_lowest_form_eV": {"r²SCAN": 0.0}}], "formation_energy_eV": {"r²SCAN": 3.5, "PBEsol": 3.62, "RPBE": 3.05}, "main_hops": [{"hop": 1, "between_forms": ["A", "A"], "atoms_that_move_A": [["Cu", 1.7], ["Cu", 1.7], ["Cu", 1.02], ["Cu", 1.01]], "Cu_at_the_top": {"neighbours_A": {"Cu": [2.13, 2.14, 2.21, 2.21, 2.32, 2.32, 2.59, 2.59]}, "next_atom_beyond_those_A": 3.11, "Voronoi_volume_A3": 10.1, "Bader_charge_e": -0.12}, "top_over_its_two_ends_eV": {"r²SCAN": [0.13, 0.13]}, "top_over_the_lowest_form_eV": {"r²SCAN": 0.13}}], "lowest_route_in_any_direction": {"hops_in_a_repeat": 2, "repeat_A": 7.15, "highest_hop": 1, "migration_barrier_eV": {"r²SCAN": 0.13, "PBEsol": 0.14, "RPBE": 0.12}}}], "at_the_interface": [{"defect": "the Cu vacancy", "searched": {"PET-MAD": {"starts": 44, "forms": 14, "paths": 72}, "r²SCAN": {"forms": 11, "paths": 10, "further_tops_looked_at": 3}}, "forms": [{"form": "A", "emptiest_Cu_site_before_it_was_emptied": {"height_A": -1.16, "neighbours_A": {"Cu": [2.38, 2.41, 2.48, 2.51, 2.52, 2.55, 2.58, 2.64, 2.66], "Mo": [2.64, 2.68]}, "next_atom_beyond_those_A": 3.34, "Voronoi_volume_A3": 12.2}, "nearest_atom_to_that_site_now_A": 2.01, "over_the_lowest_form_eV": {"r²SCAN": 0.0}}, {"form": "B", "emptiest_Cu_site_before_it_was_emptied": {"height_A": -1.18, "neighbours_A": {"Cu": [2.38, 2.42, 2.51, 2.52, 2.53, 2.53, 2.54, 2.63, 2.66], "Mo": [2.66, 2.67]}, "next_atom_beyond_those_A": 3.38, "Voronoi_volume_A3": 12.2}, "nearest_atom_to_that_site_now_A": 2.01, "over_the_lowest_form_eV": {"r²SCAN": 0.02}}, {"form": "C", "emptiest_Cu_site_before_it_was_emptied": {"height_A": -1.09, "neighbours_A": {"Cu": [2.41, 2.49, 2.5, 2.52, 2.53, 2.56, 2.58, 2.64, 2.66], "Mo": [2.63, 2.72, 3.03]}, "next_atom_beyond_those_A": 3.44, "Voronoi_volume_A3": 12.4}, "nearest_atom_to_that_site_now_A": 1.82, "over_the_lowest_form_eV": {"r²SCAN": 0.11}}, {"form": "D", "emptiest_Cu_site_before_it_was_emptied": {"height_A": -3.24, "neighbours_A": {"Cu": [2.49, 2.49, 2.51, 2.51, 2.52, 2.53, 2.53, 2.53, 2.54, 2.54, 2.56, 2.62]}, "next_atom_beyond_those_A": 3.54, "Voronoi_volume_A3": 11.4}, "nearest_atom_to_that_site_now_A": 2.44, "over_the_lowest_form_eV": {"r²SCAN": 0.14}}, {"form": "E", "emptiest_Cu_site_before_it_was_emptied": {"height_A": -1.14, "neighbours_A": {"Cu": [2.42, 2.49, 2.51, 2.52, 2.55, 2.58, 2.58, 2.58, 2.63], "Mo": [2.64, 2.73, 3.07]}, "next_atom_beyond_those_A": 3.49, "Voronoi_volume_A3": 12.4}, "nearest_atom_to_that_site_now_A": 1.9, "over_the_lowest_form_eV": {"r²SCAN": 0.18}}, {"form": "F", "emptiest_Cu_site_before_it_was_emptied": {"height_A": -1.06, "neighbours_A": {"Cu": [2.49, 2.49, 2.52, 2.52, 2.55, 2.55, 2.58, 2.58, 2.7], "Mo": [2.64, 2.82, 2.82]}, "next_atom_beyond_those_A": 3.42, "Voronoi_volume_A3": 12.5}, "nearest_atom_to_that_site_now_A": 1.82, "over_the_lowest_form_eV": {"r²SCAN": 0.35}}, {"form": "G", "emptiest_Cu_site_before_it_was_emptied": {"height_A": -1.06, "neighbours_A": {"Cu": [2.49, 2.49, 2.52, 2.52, 2.55, 2.55, 2.58, 2.58, 2.7], "Mo": [2.64, 2.82, 2.82]}, "next_atom_beyond_those_A": 3.42, "Voronoi_volume_A3": 12.5}, "nearest_atom_to_that_site_now_A": 2.27, "over_the_lowest_form_eV": {"r²SCAN": 0.39}}, {"form": "H", "emptiest_Cu_site_before_it_was_emptied": {"height_A": -1.11, "neighbours_A": {"Cu": [2.49, 2.49, 2.5, 2.54, 2.54, 2.58, 2.58, 2.62, 2.62], "Mo": [2.64, 2.84, 2.84]}, "next_atom_beyond_those_A": 3.53, "Voronoi_volume_A3": 12.5}, "nearest_atom_to_that_site_now_A": 2.39, "over_the_lowest_form_eV": {"r²SCAN": 0.41}}, {"form": "I", "emptiest_Cu_site_before_it_was_emptied": {"height_A": -1.11, "neighbours_A": {"Cu": [2.49, 2.49, 2.5, 2.54, 2.54, 2.58, 2.58, 2.62, 2.62], "Mo": [2.64, 2.84, 2.84]}, "next_atom_beyond_those_A": 3.53, "Voronoi_volume_A3": 12.5}, "nearest_atom_to_that_site_now_A": 2.15, "over_the_lowest_form_eV": {"r²SCAN": 0.42}}], "formation_energy_eV": {"r²SCAN": 0.99, "PBEsol": 1.09, "RPBE": 0.97}, "main_hops": [{"hop": 1, "between_forms": ["G", "F"], "atoms_that_move_A": [["Cu", 0.49]], "Cu_at_the_top": {"height_A": -1.12, "neighbours_A": {"Cu": [2.44, 2.45, 2.49, 2.53, 2.54, 2.56, 2.58, 2.6], "Mo": [2.59, 2.75]}, "next_atom_beyond_those_A": 3.19, "Voronoi_volume_A3": 13.4, "Bader_charge_e": -0.12}, "top": "Its higher end, as no barrier was found between the two.", "top_over_its_two_ends_eV": {"r²SCAN": [0.0, 0.04]}, "top_over_the_lowest_form_eV": {"r²SCAN": 0.39}}, {"hop": 2, "between_forms": ["F", "A"], "atoms_that_move_A": [["Cu", 1.76], ["Cu", 1.67]], "Cu_at_the_top": {"height_A": -1.03, "neighbours_A": {"Cu": [2.36, 2.43, 2.46, 2.57, 2.79], "Mo": [2.56, 2.83, 2.86]}, "next_atom_beyond_those_A": 3.0, "Voronoi_volume_A3": 14.8, "Bader_charge_e": -0.09}, "top_over_its_two_ends_eV": {"r²SCAN": [0.05, 0.4]}, "top_over_the_lowest_form_eV": {"r²SCAN": 0.4}}, {"hop": 3, "between_forms": ["G", "C"], "atoms_that_move_A": [["Cu", 2.3]], "Cu_at_the_top": {"height_A": -1.03, "neighbours_A": {"Cu": [2.36, 2.42, 2.46, 2.57, 2.79], "Mo": [2.57, 2.82, 2.86]}, "next_atom_beyond_those_A": 3.0, "Voronoi_volume_A3": 14.8, "Bader_charge_e": -0.09}, "top_over_its_two_ends_eV": {"r²SCAN": [0.01, 0.28]}, "top_over_the_lowest_form_eV": {"r²SCAN": 0.4}}, {"hop": 4, "between_forms": ["H", "I"], "atoms_that_move_A": [["Cu", 0.26]], "Cu_at_the_top": {"height_A": -1.15, "neighbours_A": {"Cu": [2.45, 2.46, 2.47, 2.55, 2.56, 2.57, 2.57, 2.69], "Mo": [2.61, 2.69]}, "next_atom_beyond_those_A": 3.42, "Voronoi_volume_A3": 13.8, "Bader_charge_e": -0.1}, "top": "Its higher end, as no barrier was found between the two.", "top_over_its_two_ends_eV": {"r²SCAN": [0.01, 0.0]}, "top_over_the_lowest_form_eV": {"r²SCAN": 0.42}}, {"hop": 5, "between_forms": ["I", "A"], "atoms_that_move_A": [["Cu", 2.08], ["Cu", 1.93], ["Cu", 1.78]], "Cu_at_the_top": {"height_A": -1.03, "neighbours_A": {"Cu": [2.39, 2.41, 2.42, 2.69, 2.96], "Mo": [2.55, 2.84, 2.85]}, "next_atom_beyond_those_A": 3.02, "Voronoi_volume_A3": 15.1, "Bader_charge_e": -0.09}, "top_over_its_two_ends_eV": {"r²SCAN": [0.15, 0.57]}, "top_over_the_lowest_form_eV": {"r²SCAN": 0.57}}, {"hop": 6, "between_forms": ["F", "C"], "atoms_that_move_A": [["Cu", 2.73], ["Cu", 0.85], ["Cu", 0.83]], "Cu_at_the_top": {"height_A": -1.05, "neighbours_A": {"Cu": [2.34, 2.43, 2.46, 2.53], "Mo": [2.54]}, "next_atom_beyond_those_A": 2.79, "Voronoi_volume_A3": 14.7, "Bader_charge_e": -0.08}, "top_over_its_two_ends_eV": {"r²SCAN": [0.41, 0.65]}, "top_over_the_lowest_form_eV": {"r²SCAN": 0.76}}], "lowest_route_along_[-101]": {"hops_in_a_repeat": 8, "repeat_A": {"[-101]": 12.64, "[1-21]": 0.0}, "highest_hop": 5, "migration_barrier_eV": {"r²SCAN": 0.57, "PBEsol": 0.57, "RPBE": 0.46}}, "lowest_route_along_[1-21]": {"hops_in_a_repeat": 3, "repeat_A": {"[-101]": 0.0, "[1-21]": 4.38}, "highest_hop": 6, "migration_barrier_eV": {"r²SCAN": 0.76, "PBEsol": 0.77, "RPBE": 0.62}}}, {"defect": "the Cu interstitial", "searched": {"PET-MAD": {"starts": 144, "forms": 11, "paths": 159}, "r²SCAN": {"forms": 6, "paths": 7, "further_tops_looked_at": 2}}, "forms": [{"form": "A", "Cu_atom_farthest_off_a_site": {"height_A": -1.77, "neighbours_A": {"Cu": [2.12, 2.24, 2.24, 2.25, 2.25]}, "next_atom_beyond_those_A": 2.53, "Voronoi_volume_A3": 10.3, "from_the_nearest_Cu_site_A": 1.12, "Bader_charge_e": -0.15}, "host_atoms_well_off_their_sites": 2, "over_the_lowest_form_eV": {"r²SCAN": 0.0}}, {"form": "B", "Cu_atom_farthest_off_a_site": {"height_A": -0.49, "neighbours_A": {"Cu": [2.12, 2.22, 2.28, 2.61, 2.66, 2.77], "Mo": [2.41, 2.45, 2.71, 2.75]}, "next_atom_beyond_those_A": 3.55, "Voronoi_volume_A3": 11.3, "from_the_nearest_Cu_site_A": 1.1, "Bader_charge_e": -0.38}, "host_atoms_well_off_their_sites": 2, "over_the_lowest_form_eV": {"r²SCAN": 0.07}}, {"form": "C", "Cu_atom_farthest_off_a_site": {"height_A": -1.78, "neighbours_A": {"Cu": [2.11, 2.17, 2.27, 2.27, 2.38, 2.38, 2.58, 2.59]}, "next_atom_beyond_those_A": 2.93, "Voronoi_volume_A3": 10.5, "from_the_nearest_Cu_site_A": 1.11, "Bader_charge_e": -0.14}, "host_atoms_well_off_their_sites": 2, "over_the_lowest_form_eV": {"r²SCAN": 0.25}}, {"form": "D", "Cu_atom_farthest_off_a_site": {"height_A": -0.47, "neighbours_A": {"Cu": [2.12, 2.19, 2.31, 2.54, 2.69], "Mo": [2.38, 2.46]}, "next_atom_beyond_those_A": 2.7, "Voronoi_volume_A3": 11.3, "from_the_nearest_Cu_site_A": 1.31, "Bader_charge_e": -0.39}, "host_atoms_well_off_their_sites": 3, "over_the_lowest_form_eV": {"r²SCAN": 0.27}}, {"form": "E", "Cu_atom_farthest_off_a_site": {"height_A": -0.42, "neighbours_A": {"Cu": [2.11, 2.2, 2.28, 2.59], "Mo": [2.39, 2.42, 2.68]}, "next_atom_beyond_those_A": 2.73, "Voronoi_volume_A3": 11.5, "from_the_nearest_Cu_site_A": 1.08, "Bader_charge_e": -0.37}, "host_atoms_well_off_their_sites": 2, "over_the_lowest_form_eV": {"r²SCAN": 0.31}}, {"form": "F", "Cu_atom_farthest_off_a_site": {"height_A": -2.34, "neighbours_A": {"Cu": [2.11, 2.22, 2.23, 2.28, 2.28, 2.35]}, "next_atom_beyond_those_A": 2.68, "Voronoi_volume_A3": 10.4, "from_the_nearest_Cu_site_A": 1.14, "Bader_charge_e": -0.12}, "host_atoms_well_off_their_sites": 2, "over_the_lowest_form_eV": {"r²SCAN": 0.57}}], "formation_energy_eV": {"r²SCAN": 2.62, "PBEsol": 2.67, "RPBE": 2.02}, "main_hops": [{"hop": 1, "between_forms": ["C", "E"], "atoms_that_move_A": [["Cu", 1.89], ["Cu", 0.95], ["Cu", 0.87]], "Cu_at_the_top": {"height_A": -1.2, "neighbours_A": {"Cu": [2.12, 2.13, 2.28, 2.38, 2.42, 2.44], "Mo": [2.61]}, "next_atom_beyond_those_A": 2.85, "Voronoi_volume_A3": 11.2, "Bader_charge_e": -0.17}, "top_over_its_two_ends_eV": {"r²SCAN": [0.19, 0.13]}, "top_over_the_lowest_form_eV": {"r²SCAN": 0.43}}, {"hop": 2, "between_forms": ["B", "C"], "atoms_that_move_A": [["Cu", 1.72], ["Cu", 1.71], ["Cu", 1.67], ["Cu", 1.64], ["Cu", 1.01], ["Cu", 1.0]], "Cu_at_the_top": {"height_A": -0.92, "neighbours_A": {"Cu": [2.13, 2.15, 2.27, 2.44, 2.55, 2.59], "Mo": [2.54]}, "next_atom_beyond_those_A": 2.74, "Voronoi_volume_A3": 11.4, "Bader_charge_e": -0.22}, "top_over_its_two_ends_eV": {"r²SCAN": [0.37, 0.2]}, "top_over_the_lowest_form_eV": {"r²SCAN": 0.44}}, {"hop": 3, "between_forms": ["A", "B"], "atoms_that_move_A": [["Cu", 2.56], ["Cu", 1.17], ["Cu", 0.84]], "Cu_at_the_top": {"height_A": -1.94, "neighbours_A": {"Cu": [2.11, 2.15, 2.24, 2.31, 2.33, 2.51, 2.52, 2.57]}, "next_atom_beyond_those_A": 3.0, "Voronoi_volume_A3": 10.6, "Bader_charge_e": -0.1}, "top_over_its_two_ends_eV": {"r²SCAN": [0.51, 0.44]}, "top_over_the_lowest_form_eV": {"r²SCAN": 0.51}}, {"hop": 4, "between_forms": ["C", "E"], "atoms_that_move_A": [["Cu", 2.11], ["Cu", 0.93], ["Cu", 0.9]], "Cu_at_the_top": {"height_A": -1.03, "neighbours_A": {"Cu": [2.11, 2.14, 2.25, 2.45, 2.46, 2.53], "Mo": [2.5]}, "next_atom_beyond_those_A": 2.84, "Voronoi_volume_A3": 11.3, "Bader_charge_e": -0.2}, "top_over_its_two_ends_eV": {"r²SCAN": [0.27, 0.21]}, "top_over_the_lowest_form_eV": {"r²SCAN": 0.52}}], "lowest_route_along_[-101]": {"hops_in_a_repeat": 4, "repeat_A": {"[-101]": 12.64, "[1-21]": 0.0}, "highest_hop": 3, "migration_barrier_eV": {"r²SCAN": 0.51, "PBEsol": 0.51, "RPBE": 0.37}}, "lowest_route_along_[1-21]": {"hops_in_a_repeat": 2, "repeat_A": {"[-101]": 0.0, "[1-21]": 4.38}, "highest_hop": 4, "migration_barrier_eV": {"r²SCAN": 0.52, "PBEsol": 0.59, "RPBE": 0.6}}}], "result": {"in the perfect crystal": {"carried_in_r²SCAN_by": "the Cu vacancy", "activation_energy_eV": {"r²SCAN": 1.96, "PBEsol": 2.07, "RPBE": 1.69}}, "along [-101]": {"carried_in_r²SCAN_by": "the Cu vacancy", "activation_energy_eV": {"r²SCAN": 1.55, "PBEsol": 1.66, "RPBE": 1.43}}, "along [1-21]": {"carried_in_r²SCAN_by": "the Cu vacancy", "activation_energy_eV": {"r²SCAN": 1.75, "PBEsol": 1.86, "RPBE": 1.6}}, "easiest_direction_less_the_perfect_crystal_eV": {"r²SCAN": -0.41, "PBEsol": -0.41, "RPBE": -0.26}, "agreement": "The methods agree on the sign. In r²SCAN, PBEsol and RPBE the activation energy is lower along the interface. They span 0.15 eV, or 37% of the largest.", "log10_rates": {"about": "The common logarithm of (kT/h) exp(−E/kT), per second, with that activation energy as E. The prefactor is assumed, and entropies and correlation are left out, so it may be off by a few powers of ten.", "at_100_C": {"easiest direction": {"r²SCAN": -8.0, "PBEsol": -9.5, "RPBE": -6.4, "spread": 3.1}, "perfect crystal": {"r²SCAN": -13.6, "PBEsol": -15.1, "RPBE": -9.9, "spread": 5.2}}, "at_400_C": {"easiest direction": {"r²SCAN": 1.5, "PBEsol": 0.7, "RPBE": 2.4, "spread": 1.7}, "perfect crystal": {"r²SCAN": -1.5, "PBEsol": -2.4, "RPBE": 0.5, "spread": 2.9}}}}, "structures": {"of": "the Cu vacancy, at the interface, relaxed in r²SCAN", "cell_A": [[0.0, 8.7579, 0.0], [-12.641, 0.0, 0.0], [0.0, 0.8356, 21.565]], "interface_at_z_A": 10.78, "symbols": "Mo Mo Mo Mo Mo Mo Mo Mo Mo Mo Mo Mo Mo Mo Mo Mo Cu Cu Cu Cu Cu Cu Cu Cu Cu Cu Cu Cu Cu Cu Cu Cu Cu Cu Cu Cu Mo Mo Mo Mo Mo Mo Mo Mo Mo Mo Mo Mo Mo Mo Mo Mo Mo Mo Mo Mo Mo Mo Mo Mo Mo Mo Mo Mo Mo Mo Mo Mo Mo Mo Mo Mo Mo Mo Mo Mo Mo Mo Mo Mo Mo Mo Mo Mo Cu Cu Cu Cu Cu Cu Cu Cu Cu Cu Cu Cu Cu Cu Cu Cu Cu Cu Cu Cu Cu Cu Cu Cu Cu Cu Cu Cu Cu Cu Cu Cu Cu Cu Cu Cu Cu Cu Cu Cu Cu Cu Cu Cu Cu Cu Cu Cu Cu Cu Cu Cu Cu Cu Cu Cu Cu Cu Cu Cu Cu Cu Cu Cu Cu Cu Cu Cu Cu Cu Cu Cu Cu Cu Cu Cu Cu Cu Cu Cu Cu Cu Cu Cu Cu Cu Cu Cu Cu Cu Cu Cu Cu Cu Cu Cu Cu Cu Cu", "lowest_form_A": [[-3.16, 2.21, 18.61], [-1.58, 4.44, 18.61], [-12.64, 2.3, 18.58], [-11.06, 4.5, 18.57], [-9.48, 2.3, 18.58], [-7.9, 4.44, 18.61], [-6.32, 2.21, 18.61], [-4.74, 4.38, 18.6], [-3.16, 6.59, 18.61], [-1.58, 8.82, 18.61], [-12.64, 6.68, 18.58], [-11.06, 8.88, 18.57], [-9.48, 6.68, 18.58], [-7.9, 8.82, 18.61], [-6.32, 6.59, 18.61], [-4.74, 8.76, 18.6], [-3.46, 3.55, 20.86], [-4.74, 1.41, 20.83], [-0.95, 3.27, 20.89], [-2.2, 1.24, 20.91], [-11.06, 3.08, 20.79], [-12.34, 0.94, 20.82], [-8.52, 3.27, 20.89], [-9.78, 0.94, 20.82], [-6.01, 3.55, 20.86], [-7.27, 1.24, 20.91], [-3.46, 7.93, 20.86], [-4.74, 5.79, 20.83], [-0.95, 7.64, 20.89], [-2.2, 5.62, 20.91], [-11.06, 7.46, 20.79], [-12.34, 5.32, 20.82], [-8.52, 7.64, 20.89], [-9.78, 5.32, 20.82], [-6.01, 7.93, 20.86], [-7.27, 5.62, 20.91], [-11.02, 2.29, 11.91], [-9.45, 4.46, 11.91], [-7.88, 2.23, 11.91], [-6.3, 4.39, 11.94], [-4.72, 2.2, 11.95], [-3.11, 4.38, 11.87], [-1.55, 2.29, 11.85], [-12.59, 4.48, 11.92], [-12.63, 2.28, 14.11], [-11.04, 4.47, 14.13], [-9.46, 2.27, 14.13], [-7.88, 4.43, 14.14], [-6.3, 2.22, 14.15], [-4.71, 4.4, 14.13], [-3.14, 2.23, 14.12], [-1.56, 4.44, 14.12], [-1.57, 2.26, 16.37], [-12.63, 4.46, 16.37], [-11.05, 2.28, 16.36], [-9.46, 4.46, 16.37], [-7.88, 2.25, 16.38], [-6.3, 4.42, 16.38], [-4.72, 2.22, 16.38], [-3.14, 4.42, 16.38], [-11.02, 6.68, 11.92], [-9.45, 8.84, 11.91], [-7.87, 6.61, 11.91], [-6.3, 8.77, 11.93], [-4.72, 6.58, 11.94], [-3.12, 8.8, 11.9], [-1.55, 6.62, 11.89], [-12.6, 8.85, 11.91], [-12.62, 6.66, 14.12], [-11.04, 8.85, 14.13], [-9.46, 6.65, 14.13], [-7.88, 8.81, 14.14], [-6.3, 6.6, 14.14], [-4.72, 8.79, 14.14], [-3.14, 6.6, 14.12], [-1.56, 8.83, 14.11], [-1.56, 6.64, 16.37], [-12.63, 8.85, 16.36], [-11.05, 6.66, 16.36], [-9.46, 8.84, 16.37], [-7.88, 6.63, 16.38], [-6.3, 8.8, 16.39], [-4.72, 6.6, 16.38], [-3.14, 8.8, 16.38], [-2.24, 1.84, 1.41], [-3.5, 4.06, 1.41], [-12.33, 1.73, 1.35], [-0.97, 3.97, 1.38], [-9.79, 1.73, 1.35], [-11.06, 3.91, 1.33], [-7.24, 1.84, 1.41], [-8.52, 3.97, 1.38], [-4.74, 1.89, 1.4], [-5.99, 4.06, 1.41], [-7.26, 3.28, 3.47], [-8.54, 1.06, 3.44], [-4.74, 3.3, 3.5], [-6.01, 1.1, 3.48], [-2.23, 3.28, 3.48], [-3.49, 1.11, 3.49], [-12.33, 3.24, 3.41], [-0.96, 1.07, 3.44], [-9.8, 3.24, 3.41], [-11.07, 1.04, 3.4], [-6.01, 2.56, 5.56], [-7.29, 0.35, 5.53], [-3.48, 2.57, 5.58], [-4.75, 0.39, 5.56], [-0.94, 2.52, 5.5], [-2.21, 0.35, 5.52], [-11.07, 2.5, 5.48], [-12.33, 0.31, 5.48], [-8.55, 2.52, 5.5], [-9.82, 0.31, 5.48], [-4.74, 1.91, 7.65], [-6.01, 4.08, 7.62], [-2.18, 1.82, 7.59], [-3.43, 4.04, 7.72], [-12.32, 1.73, 7.57], [-0.94, 3.93, 7.57], [-9.83, 1.74, 7.55], [-11.08, 3.91, 7.57], [-7.3, 1.85, 7.58], [-8.57, 3.98, 7.55], [-3.38, 1.55, 9.72], [-4.78, 3.63, 9.75], [-0.96, 0.96, 9.62], [-11.09, 0.85, 9.69], [-12.4, 3.06, 9.68], [-8.55, 1.08, 9.61], [-9.82, 3.13, 9.64], [-6.03, 1.4, 9.71], [-7.32, 3.44, 9.64], [-2.24, 6.21, 1.41], [-3.5, 8.44, 1.4], [-12.33, 6.11, 1.35], [-0.97, 8.35, 1.38], [-9.79, 6.11, 1.35], [-11.06, 8.28, 1.33], [-7.24, 6.21, 1.41], [-8.52, 8.35, 1.38], [-4.74, 6.26, 1.4], [-5.99, 8.44, 1.41], [-7.27, 7.66, 3.47], [-8.53, 5.44, 3.44], [-4.75, 7.68, 3.48], [-6.0, 5.48, 3.49], [-2.23, 7.66, 3.46], [-3.49, 5.48, 3.5], [-12.33, 7.61, 3.41], [-0.96, 5.44, 3.44], [-9.81, 7.61, 3.42], [-11.07, 5.42, 3.41], [-6.01, 6.94, 5.55], [-7.28, 4.73, 5.53], [-3.48, 6.95, 5.55], [-4.73, 4.76, 5.58], [-0.95, 6.9, 5.5], [-2.21, 4.73, 5.56], [-11.08, 6.87, 5.49], [-12.33, 4.69, 5.49], [-8.56, 6.9, 5.5], [-9.82, 4.69, 5.48], [-4.76, 6.28, 7.62], [-6.03, 8.46, 7.61], [-2.21, 6.19, 7.6], [-3.48, 8.47, 7.61], [-12.36, 6.08, 7.59], [-0.94, 8.33, 7.55], [-9.85, 6.12, 7.56], [-11.1, 8.28, 7.58], [-7.31, 6.23, 7.58], [-8.59, 8.35, 7.56], [-3.56, 5.76, 9.69], [-4.74, 8.06, 9.74], [-1.17, 5.16, 9.67], [-2.26, 7.74, 9.61], [-11.13, 5.22, 9.7], [-12.43, 7.37, 9.7], [-8.57, 5.46, 9.6], [-9.83, 7.5, 9.65], [-6.06, 5.77, 9.7], [-7.3, 7.82, 9.64]], "top_of_the_easiest_route_A": [[-3.16, 2.21, 18.61], [-1.58, 4.44, 18.61], [-12.64, 2.3, 18.58], [-11.06, 4.5, 18.57], [-9.48, 2.3, 18.58], [-7.9, 4.44, 18.61], [-6.32, 2.21, 18.61], [-4.74, 4.38, 18.6], [-3.16, 6.59, 18.61], [-1.58, 8.82, 18.61], [-12.64, 6.68, 18.58], [-11.06, 8.88, 18.57], [-9.48, 6.68, 18.58], [-7.9, 8.82, 18.61], [-6.32, 6.59, 18.61], [-4.74, 8.76, 18.6], [-3.46, 3.55, 20.86], [-4.74, 1.41, 20.83], [-0.95, 3.27, 20.89], [-2.2, 1.24, 20.91], [-11.06, 3.08, 20.79], [-12.34, 0.94, 20.82], [-8.52, 3.27, 20.89], [-9.78, 0.94, 20.82], [-6.01, 3.55, 20.86], [-7.27, 1.24, 20.91], [-3.46, 7.93, 20.86], [-4.74, 5.79, 20.83], [-0.95, 7.64, 20.89], [-2.2, 5.62, 20.91], [-11.06, 7.46, 20.79], [-12.34, 5.32, 20.82], [-8.52, 7.64, 20.89], [-9.78, 5.32, 20.82], [-6.01, 7.93, 20.86], [-7.27, 5.62, 20.91], [-10.9, 2.22, 11.82], [-9.35, 4.44, 11.89], [-7.74, 2.22, 11.95], [-6.18, 4.39, 11.96], [-4.61, 2.22, 11.94], [-3.03, 4.44, 11.91], [-1.44, 2.27, 11.9], [-12.5, 4.46, 11.89], [-12.55, 2.26, 14.1], [-10.97, 4.44, 14.08], [-9.4, 2.24, 14.11], [-7.82, 4.42, 14.15], [-6.23, 2.22, 14.16], [-4.65, 4.41, 14.15], [-3.07, 2.24, 14.14], [-1.49, 4.45, 14.12], [-1.52, 2.26, 16.37], [-12.58, 4.46, 16.36], [-11.01, 2.28, 16.35], [-9.43, 4.45, 16.36], [-7.85, 2.24, 16.39], [-6.27, 4.41, 16.39], [-4.68, 2.22, 16.39], [-3.1, 4.42, 16.38], [-10.92, 6.67, 11.84], [-9.28, 8.78, 11.94], [-7.74, 6.57, 11.96], [-6.18, 8.77, 11.96], [-4.61, 6.6, 11.93], [-3.03, 8.82, 11.92], [-1.46, 6.65, 11.91], [-12.49, 8.86, 11.87], [-12.55, 6.65, 14.1], [-10.97, 8.83, 14.1], [-9.4, 6.62, 14.13], [-7.8, 8.79, 14.16], [-6.23, 6.6, 14.16], [-4.64, 8.79, 14.15], [-3.07, 6.62, 14.14], [-1.49, 8.83, 14.12], [-1.52, 6.63, 16.37], [-12.58, 8.84, 16.36], [-11.01, 6.65, 16.35], [-9.43, 8.83, 16.37], [-7.85, 6.62, 16.39], [-6.26, 8.79, 16.39], [-4.68, 6.6, 16.39], [-3.1, 8.8, 16.38], [-2.31, 1.84, 1.39], [-3.57, 4.07, 1.39], [-12.39, 1.74, 1.35], [-1.03, 3.97, 1.37], [-9.85, 1.75, 1.36], [-11.12, 3.92, 1.33], [-7.32, 1.85, 1.42], [-8.58, 3.99, 1.4], [-4.82, 1.9, 1.39], [-6.06, 4.07, 1.42], [-7.4, 3.3, 3.49], [-8.66, 1.09, 3.48], [-4.88, 3.31, 3.48], [-6.14, 1.12, 3.5], [-2.36, 3.28, 3.45], [-3.63, 1.11, 3.46], [-12.46, 3.24, 3.41], [-1.09, 1.08, 3.42], [-9.93, 3.26, 3.43], [-11.19, 1.05, 3.42], [-6.2, 2.59, 5.57], [-7.48, 0.4, 5.58], [-3.66, 2.56, 5.53], [-4.94, 0.39, 5.56], [-1.13, 2.52, 5.48], [-2.41, 0.35, 5.49], [-11.26, 2.52, 5.49], [-12.53, 0.33, 5.46], [-8.74, 2.57, 5.55], [-10.0, 0.35, 5.53], [-4.98, 1.9, 7.61], [-6.25, 4.12, 7.64], [-2.43, 1.78, 7.56], [-3.69, 4.03, 7.59], [-12.57, 1.73, 7.57], [-1.16, 3.93, 7.57], [-10.1, 1.8, 7.62], [-11.33, 3.96, 7.53], [-7.53, 1.93, 7.63], [-8.8, 4.1, 7.59], [-3.75, 1.18, 9.63], [-5.0, 3.54, 9.69], [-1.21, 0.89, 9.66], [-2.49, 3.19, 9.63], [-12.55, 3.0, 9.68], [-8.79, 1.44, 9.7], [-10.08, 3.41, 9.58], [-6.27, 1.47, 9.74], [-7.61, 3.74, 9.74], [-2.31, 6.22, 1.39], [-3.57, 8.45, 1.39], [-12.39, 6.12, 1.34], [-1.03, 8.35, 1.37], [-9.85, 6.13, 1.36], [-11.12, 8.3, 1.34], [-7.32, 6.23, 1.42], [-8.58, 8.37, 1.4], [-4.82, 6.27, 1.39], [-6.06, 8.45, 1.42], [-7.4, 7.68, 3.5], [-8.66, 5.48, 3.46], [-4.88, 7.69, 3.48], [-6.13, 5.5, 3.5], [-2.36, 7.66, 3.44], [-3.62, 5.49, 3.47], [-12.46, 7.63, 3.4], [-1.09, 5.45, 3.42], [-9.92, 7.64, 3.44], [-11.19, 5.43, 3.4], [-6.2, 6.97, 5.58], [-7.46, 4.78, 5.56], [-3.67, 6.94, 5.53], [-4.93, 4.77, 5.56], [-1.14, 6.91, 5.47], [-2.39, 4.73, 5.51], [-11.27, 6.9, 5.46], [-12.52, 4.71, 5.46], [-8.73, 6.95, 5.56], [-10.0, 4.74, 5.49], [-4.99, 6.28, 7.62], [-6.28, 8.49, 7.65], [-2.44, 6.16, 7.56], [-3.72, 8.41, 7.58], [-12.6, 6.12, 7.53], [-1.2, 8.32, 7.55], [-10.11, 6.22, 7.56], [-11.38, 8.33, 7.51], [-7.55, 6.3, 7.66], [-8.86, 8.44, 7.69], [-3.76, 5.57, 9.63], [-5.01, 7.92, 9.69], [-1.27, 5.26, 9.67], [-2.53, 7.6, 9.63], [-11.4, 5.36, 9.6], [-12.7, 7.41, 9.65], [-9.01, 6.0, 9.72], [-10.59, 8.57, 9.76], [-6.31, 5.86, 9.75], [-7.59, 8.06, 9.76]]}, "notes_on_the_results": {"doubts": ["For the Cu vacancy, at the interface: at its highest point along [1-21] the two sides have sheared by 0.5 Å, which one defect couldn't do to a wide interface, so that barrier may depend on the cell's width."]}, "run_times": ["search for forms and paths on the learned potential PET-MAD, 2 runs (183 to 185 atoms): 1,161 to 3,346 s each on 16 vCPUs (AMD EPYC).", "r²SCAN relaxations of forms, paths and saddles in the DFT code, 33 runs (183 to 185 atoms): 177 to 10,483 s each on 16 vCPUs (AMD EPYC, Intel Xeon).", "search for forms and paths on the learned potential PET-MAD, 17 runs (107 to 185 atoms): 2 to 1,938 s each on 8 vCPUs (AMD EPYC).", "r²SCAN single point, with a search for lower electronic states, in the DFT code, 24 runs (108 to 185 atoms): 371 to 6,134 s each on 16 vCPUs (AMD EPYC, AMD EPYC 9755, Intel Xeon, Intel Xeon 6975P-C, Intel Xeon Platinum 8488C).", "PBEsol stresses of the perfect crystal, for its lattice, in the DFT code (1 atoms): 4 s on 16 vCPUs (AMD EPYC).", "PBEsol single point, with a search for lower electronic states, in the DFT code, 4 runs (183 atoms): 25 to 33 s each on one H100.", "RPBE stresses of the perfect crystal, for its lattice, in the DFT code (1 atoms): 5 s on 16 vCPUs (AMD EPYC).", "RPBE single point, with a search for lower electronic states, in the DFT code, 4 runs (183 atoms): 26 to 30 s each on one H100.", "PBEsol single point, with a search for lower electronic states, in the DFT code, 3 runs (185 atoms): 744 to 1,100 s each on 16 vCPUs (Intel Xeon).", "RPBE single point, with a search for lower electronic states, in the DFT code, 3 runs (185 atoms): 716 to 2,106 s each on 16 vCPUs (AMD EPYC, Intel Xeon).", "r²SCAN single point, with a search for lower electronic states, in the DFT code, 4 runs (107 to 184 atoms): 30 to 65 s each on one H200.", "PBEsol single point, with a search for lower electronic states, in the DFT code (184 atoms): 24 s on one H200.", "RPBE single point, with a search for lower electronic states, in the DFT code (184 atoms): 29 s on one H200.", "r²SCAN relaxations of forms, paths and saddles in the DFT code, 5 runs (107 to 109 atoms): 63 to 643 s each on 8 vCPUs (AMD EPYC).", "PBEsol single point, with a search for lower electronic states, in the DFT code, 5 runs (107 to 109 atoms): 311 to 353 s each on 8 vCPUs (AMD EPYC).", "RPBE single point, with a search for lower electronic states, in the DFT code, 5 runs (107 to 109 atoms): 325 to 378 s each on 8 vCPUs (AMD EPYC).", "r²SCAN single point, with a search for lower electronic states, in the DFT code (109 atoms): 38 s on one H100."]}